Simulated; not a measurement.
{"material": "P4/nmm AgLaOS(001) on Ia-3 Lu₂O₃(110)", "family": "junctions of semiconductors and insulators", "design": {"substrate": "Lu2O3", "film": "AgLaOS", "fit": 1}, "method": "One abrupt interface between two stoichiometric slabs in vacuum, at 0 K, with the film strained to the substrate. Indices are on the axes of each space group's standard setting. Each crystal was relaxed beforehand in r²SCAN+rVV10 in VASP. The learned potential PET-MAD ranked its faces and endings, and with D3 chose the arrangement, and but for magnetic metals and some other magnets set the film's thinning and inner displacements and each slab's far face, which DFT holds as they are. r²SCAN+rVV10 in our DFT code (PAW, 480 eV, dipole correction) relaxed up to 6 Å on each side of the interface, and the same atoms of each slab alone, for up to three pairs of endings. The values are those of the pair with the highest work of separation less the cost of its two cuts, which is the potential's less what the bare slabs gain in DFT. Band edges are those of the unstrained bulk crystals in HSE06, plus any spin–orbit shift from r²SCAN in VASP, lined up by the atoms' potentials in each slab's middle, and followed to the interface along any field there.", "check_against_measurements": {"summary": "The valence offsets were compared with published measurements on 103 pairs, whatever face was measured, and the conduction offsets on 40, many of them derived from measured gaps. They were 0.91 and 0.93 eV off (root mean square). Half of the valence offsets were within 0.38 eV, but 19 missed by over 1 eV, and the worst by 3.9 eV. Sorted afterwards, those with a face that is said to be made neutral by a partly filled plane, or with a warning of a field, did no better than predicting no change, and those with a gap of over 6 eV were about 1.2 eV off. The work and the dipole are unchecked. About a fifth of the library was added after this comparison: most of its magnets, ordered alloys and semimetals, every crystal of over 24 atoms, and those with Pr, Nd or a noble gas.", "properties": {"valence offset": {"bar": "missed, with a mean error in a change of 0.92 eV, against a bar of 0.35 and 1.76 for predicting no change", "least_change_taken_as_resolved": "0.95 eV"}, "conduction offset": {"bar": "missed, with a mean error in a change of 0.70 eV, against a bar of 0.35 and 1.42 for predicting no change", "least_change_taken_as_resolved": "0.95 eV"}}}, "warnings": ["The 4f electrons of Lu are held in the core, as for a trivalent atom, by pslibrary's PAW files with an added f projector that was set by agreement with VASP.", "Only those faces of Lu₂O₃ that have small cells were tried, so it may have one of lower energy.", "Nothing tests how far the two crystals would react in time, or whether this interface could be grown. Other faces, endings or oxygen contents can give very different values."], "caution": "Some of these results are doubtful; see the notes after them.", "substrate": {"formula": "Lu2O3", "space_group": "Ia-3", "face": "(110)", "cells_in_the_ending": 1, "outer_planes_before_relaxing": "Lu₃O₃, LuO₃ at 0.4 Å, LuO₃ at 1.8 Å, Lu₃O₂ at 2.2 Å", "on_the_relaxed_bare_face": "each element's outermost atom lies at a depth of 0.0 Å for O and 0.1 Å for Lu", "hse06_gap_eV": 5.72, "r2scan_rvv10_gap_without_spin_orbit_coupling_eV": 4.64, "spin_orbit_coupling_included": true, "bare_ionisation_energy_eV": 6.01, "bare_electron_affinity_eV": 0.29}, "film": {"formula": "AgLaOS", "space_group": "P4/nmm", "face": "(001)", "cells_in_the_ending": 1, "outer_planes_before_relaxing": "Ag, S at 1.7 Å (the cut goes through a plane of Ag₂, and leaves it partly filled, with Ag)", "on_the_relaxed_bare_face": "each element's outermost atom lies at a depth of 0.0 Å for Ag, 0.5 Å for S, 2.9 Å for La and 4.1 Å for O", "note": "The lattice lengths are the unstrained crystal's, and the bare levels the strained film's.", "hse06_gap_eV": 2.39, "r2scan_rvv10_gap_without_spin_orbit_coupling_eV": 1.77, "spin_orbit_coupling_included": true, "bare_ionisation_energy_eV": 5.54, "bare_electron_affinity_eV": 3.14}, "fit": "9 cells of AgLaOS(001) on 2 of Lu₂O₃(110), with [120] along [1-1-1], in 148.3 Å² and 344 atoms; the film is strained by +3.2% and −2.7% in the plane and +0.0% along its normal", "values": {"valence_offset_eV": 1.18, "conduction_offset_eV": -2.14, "work_of_separation_J_per_m2": 1.36, "shortest_distance_across_A": 2.12, "interface_dipole_eV": 0.71, "alignment": "straddling (type I), with the lower conduction edge in AgLaOS and the higher valence edge in AgLaOS"}, "standard_errors": {"work_of_separation_J_per_m2": 0.02, "valence_offset_eV": 0.3, "conduction_offset_eV": 0.3, "interface_dipole_eV": 0.2, "shortest_distance_across_A": 0.01}, "definitions": {"valence_offset_eV": "The film's valence edge less the substrate's.", "conduction_offset_eV": "The film's conduction edge less the substrate's.", "work_of_separation_J_per_m2": "The energy to part the interface into two relaxed slabs, with the film still strained.", "shortest_distance_across_A": "The shortest distance between an atom of the substrate and one of the film.", "interface_dipole_eV": "How far joining raises the film's levels against the substrate's, from where a common vacuum level puts them.", "standard_errors": "Rough allowances for tied endings, a field in a slab, charge in r²SCAN's bands or a semimetal's gap on the k-mesh. They aren't statistical, and leave out the method's own error."}, "search": ["the learned potential PET-MAD, with D3's dispersion, relaxed 32 placings of 2 pairs of endings, and has a work of separation of 1.34 J/m² for this one", "Lu₂O₃ ends, before relaxing and in one cell of its face, in Lu₃O₃, LuO₃ at 0.4 Å, LuO₃ at 1.8 Å, Lu₃O₂ at 2.2 Å", "AgLaOS ends, before relaxing and in one cell of its face, in Ag, S at 1.7 Å (the cut goes through a plane of Ag₂, and leaves it partly filled, with Ag)"], "other_endings": ["in the same DFT with Lu₂O₃ ending in LuO₃, Lu₃O₂ at 0.4 Å, O at 0.6 Å, Lu₃O₃ at 2.0 Å, which ranks 0.03 J/m² behind: valence offset +1.79 eV, conduction offset −1.53 eV, dipole +1.11 eV and work of separation 1.33 J/m², with a bare ionisation energy of 6.21 eV for Lu₂O₃ and Ag–O nearest across (its joined cell's furthest atom, of Ag, moved 2.89 Å; less sure, for a rearranged joined cell, a rearranged bare slab and the start of a reaction or of mixing)", "another pair of endings ties with the first, in this ranking or in the potential's alone, so its values could have come first"], "bonding": "shortest distance across 2.12 Å (Ag–O, the film's atom first); contacts within 1.17 times their covalent radii and 0.7 Å of both atoms' shortest: Ag–O 6.7 per nm² at 2.12–2.46 Å, S–Lu 5.4 per nm² at 2.71–3.31 Å, Ag–Lu 0.7 per nm² at 3.18 Å", "structure": {"cell_A": [[8.868, 0.0, 0.0], [2.956, 16.721, 0.0], [0.0, 0.0, 50.4]], "symbols": "O Lu O O Lu Lu O O Lu O Lu O O O Lu Lu O O O Lu O Lu O O Lu Lu O O Lu O Lu O O O Lu Lu O O O Lu O Lu O O Lu Lu O O Lu O Lu O O O Lu Lu O O O Lu O Lu O O Lu Lu O O Lu O Lu O O O Lu Lu O O O Lu O Lu O O Lu Lu O O Lu O Lu O O O Lu Lu O O O Lu O Lu O O Lu Lu O O Lu O Lu O O O Lu Lu O O O Lu O Lu O O Lu Lu O O Lu O Lu O O O Lu Lu O O O Lu O Lu O O Lu Lu O O Lu O Lu O O O Lu Lu O O O Lu O Lu O O Lu Lu O O Lu O Lu O O O Lu Lu O O O Lu O Lu O O Lu Lu O O Lu O Lu O O O Lu Lu O O O Lu Ag S La O O La S Ag Ag S La O O La S Ag Ag S La O O La S Ag Ag S La O O La S Ag Ag S La O O La S Ag Ag S La O O La S Ag Ag S La O O La S Ag Ag S La O O La S Ag Ag S La O O La S Ag Ag S La O O La S Ag Ag S La O O La S Ag Ag S La O O La S Ag Ag S La O O La S Ag Ag S La O O La S Ag Ag S La O O La S Ag Ag S La O O La S Ag Ag S La O O La S Ag Ag S La O O La S Ag", "substrate_atoms": 200, "positions_from_the_learned_potential_A": [[0.83, 4.13, 7.35], [4.18, 0.21, 7.58], [3.72, 2.29, 7.44], [6.44, 5.72, 7.58], [1.49, 2.15, 7.76], [4.46, 6.32, 7.79], [2.37, 6.75, 7.59], [8.2, 1.87, 7.95], [7.67, 4.03, 7.94], [2.19, 0.01, 7.98], [1.67, 5.17, 9.03], [5.08, 7.59, 9.31], [5.08, 0.77, 9.37], [3.91, 5.05, 9.34], [4.25, 2.89, 9.44], [7.21, 7.02, 9.36], [6.37, 3.28, 9.6], [2.0, 3.0, 9.64], [8.43, 5.22, 9.59], [7.23, 1.23, 9.7], [8.15, 8.26, 10.96], [4.23, 6.41, 11.08], [1.97, 6.21, 11.03], [8.43, 2.23, 11.23], [7.4, 4.19, 11.3], [7.38, 16.72, 11.31], [6.36, 6.13, 11.38], [3.94, 2.16, 11.53], [1.69, 1.96, 11.53], [6.63, 0.07, 11.64], [7.59, 7.18, 12.89], [6.36, 3.13, 12.96], [3.93, 5.41, 12.97], [8.42, 5.08, 13.05], [1.67, 5.5, 13.13], [7.59, 1.32, 13.13], [1.98, 3.36, 13.2], [9.7, 7.59, 13.28], [0.83, 0.77, 13.29], [4.24, 3.27, 13.37], [3.79, 8.36, 14.62], [7.19, 4.32, 14.7], [6.62, 6.5, 14.7], [3.66, 1.77, 14.85], [4.43, 6.27, 14.94], [1.48, 2.09, 14.94], [8.16, 2.41, 15.02], [2.25, 6.04, 15.17], [1.67, 8.22, 15.18], [5.08, 4.18, 15.26], [7.59, 0.91, 16.51], [2.12, 3.41, 16.58], [8.04, 4.95, 16.59], [0.97, 0.82, 16.67], [7.19, 7.04, 16.75], [4.24, 2.86, 16.75], [9.32, 7.46, 16.82], [4.94, 7.13, 16.9], [5.46, 1.05, 16.91], [1.28, 5.36, 16.99], [5.21, 4.09, 18.24], [1.28, 2.23, 18.32], [7.9, 2.05, 18.32], [2.51, 6.41, 18.47], [4.43, -0.0, 18.56], [7.39, 4.18, 18.56], [3.4, 1.95, 18.64], [6.88, 6.31, 18.79], [4.63, 6.13, 18.8], [9.57, 4.27, 18.88], [4.65, 3.01, 20.17], [9.31, 7.3, 20.25], [1.0, 1.23, 20.23], [5.47, 0.9, 20.31], [7.6, 1.34, 20.38], [1.69, 5.5, 20.41], [4.94, 7.52, 20.46], [6.77, 3.46, 20.56], [3.8, 4.96, 20.55], [7.18, 7.42, 20.64], [0.89, 4.2, 21.95], [4.24, 0.12, 21.97], [3.7, 2.3, 21.98], [6.63, 6.0, 22.21], [1.51, 2.11, 22.22], [4.43, 6.27, 22.29], [2.26, 6.59, 22.34], [8.2, 1.86, 22.43], [7.6, 4.09, 22.51], [5.07, 16.72, 22.62], [1.73, 5.04, 23.86], [5.11, 7.58, 24.02], [5.15, 0.72, 23.83], [3.92, 4.85, 23.77], [4.26, 2.79, 24.04], [7.2, 7.07, 24.09], [6.36, 3.19, 23.96], [2.03, 2.93, 24.15], [8.49, 5.39, 24.21], [7.2, 1.17, 24.15], [6.74, 12.49, 7.35], [10.09, 8.57, 7.58], [9.63, 10.65, 7.44], [3.48, 14.08, 7.58], [7.4, 10.51, 7.76], [10.37, 14.68, 7.79], [8.29, 15.11, 7.59], [5.25, 10.23, 7.95], [4.71, 12.39, 7.94], [8.1, 8.37, 7.98], [7.58, 13.53, 9.03], [10.99, 15.95, 9.31], [2.12, 9.13, 9.37], [9.82, 13.41, 9.34], [10.17, 11.25, 9.44], [4.25, 15.38, 9.36], [3.41, 11.64, 9.6], [7.91, 11.36, 9.64], [5.47, 13.58, 9.59], [4.27, 9.59, 9.7], [5.19, 16.62, 10.96], [10.14, 14.77, 11.08], [7.88, 14.57, 11.03], [5.48, 10.59, 11.23], [4.45, 12.55, 11.3], [10.34, 8.36, 11.31], [3.4, 14.49, 11.38], [9.85, 10.52, 11.53], [7.6, 10.32, 11.53], [3.67, 8.43, 11.64], [4.63, 15.54, 12.89], [3.4, 11.49, 12.96], [9.84, 13.77, 12.97], [5.46, 13.44, 13.05], [7.59, 13.86, 13.13], [4.63, 9.68, 13.13], [7.9, 11.72, 13.2], [6.74, 15.96, 13.28], [6.74, 9.13, 13.29], [10.15, 11.63, 13.37], [9.7, 16.72, 14.62], [4.24, 12.68, 14.7], [3.66, 14.86, 14.7], [9.57, 10.13, 14.85], [10.35, 14.63, 14.94], [7.39, 10.45, 14.94], [5.21, 10.77, 15.02], [8.16, 14.4, 15.17], [7.59, 16.58, 15.18], [10.99, 12.55, 15.26], [4.63, 9.27, 16.51], [8.04, 11.77, 16.58], [5.08, 13.31, 16.59], [6.88, 9.18, 16.67], [4.24, 15.4, 16.75], [10.15, 11.22, 16.75], [6.36, 15.82, 16.82], [10.85, 15.49, 16.9], [2.51, 9.41, 16.91], [7.19, 13.72, 16.99], [2.25, 12.45, 18.24], [7.19, 10.59, 18.32], [4.94, 10.41, 18.32], [8.42, 14.77, 18.47], [10.35, 8.36, 18.56], [4.43, 12.54, 18.56], [9.32, 10.31, 18.64], [3.93, 14.68, 18.79], [10.54, 14.49, 18.8], [6.62, 12.63, 18.88], [10.53, 11.35, 20.17], [6.33, 15.68, 20.21], [6.89, 9.54, 20.21], [2.5, 9.24, 20.32], [4.62, 9.66, 20.37], [7.56, 13.85, 20.36], [10.84, 15.92, 20.41], [3.79, 11.77, 20.53], [9.66, 13.3, 20.5], [4.21, 15.82, 20.6], [6.72, 12.48, 21.84], [10.14, 8.47, 22.0], [9.54, 10.62, 21.97], [3.62, 14.32, 22.09], [7.36, 10.41, 22.19], [10.26, 14.64, 22.2], [8.09, 14.92, 22.27], [5.17, 10.12, 22.46], [4.57, 12.39, 22.46], [8.03, 8.34, 22.64], [7.52, 13.36, 23.71], [10.96, 15.98, 23.74], [2.07, 9.06, 23.97], [9.73, 13.18, 23.64], [10.03, 11.14, 24.08], [4.11, 15.38, 23.91], [3.29, 11.49, 23.86], [7.81, 11.25, 24.13], [5.42, 13.7, 24.07], [4.12, 9.48, 24.24], [6.5, 16.01, 43.05], [8.32, 15.1, 41.86], [4.37, 1.17, 40.2], [6.5, 16.03, 39.02], [6.18, 0.24, 38.99], [8.31, 15.1, 37.77], [4.37, 1.16, 36.22], [6.5, 16.03, 34.49], [6.18, 0.24, 34.49], [8.31, 15.1, 32.76], [4.37, 1.17, 31.22], [6.48, 16.02, 29.96], [6.17, 0.27, 29.97], [8.3, 15.14, 28.86], [4.15, 1.6, 27.02], [7.46, 16.29, 25.66], [5.19, 3.0, 43.05], [7.0, 2.09, 41.86], [6.01, 4.88, 40.2], [5.19, 3.02, 39.02], [7.82, 3.95, 38.99], [7.0, 2.09, 37.77], [6.01, 4.88, 36.22], [5.19, 3.02, 34.49], [7.82, 3.95, 34.49], [7.0, 2.09, 32.76], [6.01, 4.88, 31.22], [5.14, 3.04, 30.07], [7.83, 3.95, 29.98], [6.9, 2.21, 28.78], [6.02, 4.94, 27.43], [7.66, 4.0, 25.89], [8.8, 1.14, 43.05], [1.75, 0.23, 41.86], [0.76, 3.02, 40.2], [8.8, 1.16, 39.02], [2.56, 2.09, 38.99], [1.74, 0.24, 37.77], [0.76, 3.02, 36.22], [8.8, 1.17, 34.49], [2.56, 2.09, 34.49], [1.74, 0.23, 32.76], [0.76, 3.02, 31.22], [8.77, 1.16, 29.96], [2.53, 2.1, 29.97], [1.69, 0.26, 28.79], [8.46, 1.67, 26.47], [1.94, 1.89, 26.1], [6.83, 6.72, 43.05], [8.64, 5.81, 41.86], [7.65, 8.6, 40.2], [6.83, 6.74, 39.02], [9.46, 7.67, 38.99], [8.64, 5.81, 37.77], [7.66, 8.59, 36.22], [6.83, 6.74, 34.49], [9.46, 7.67, 34.49], [8.64, 5.81, 32.76], [7.65, 8.6, 31.22], [6.85, 6.77, 30.02], [9.47, 7.66, 29.97], [8.63, 5.84, 28.71], [7.83, 8.12, 26.82], [10.03, 7.96, 25.65], [1.57, 4.86, 43.05], [3.39, 3.95, 41.86], [2.4, 6.74, 40.2], [1.58, 4.88, 39.02], [4.21, 5.81, 38.99], [3.38, 3.95, 37.77], [2.4, 6.74, 36.22], [1.58, 4.88, 34.49], [4.21, 5.81, 34.49], [3.39, 3.95, 32.76], [2.4, 6.74, 31.22], [1.57, 4.87, 29.97], [4.2, 5.84, 30.01], [3.4, 4.01, 28.76], [2.27, 6.09, 26.84], [4.58, 5.96, 25.73], [8.47, 10.43, 43.05], [10.29, 9.52, 41.86], [9.3, 12.31, 40.2], [8.48, 10.45, 39.02], [2.23, 11.38, 38.99], [10.28, 9.52, 37.77], [9.3, 12.31, 36.22], [8.47, 10.46, 34.49], [2.24, 11.38, 34.49], [10.28, 9.52, 32.76], [9.3, 12.31, 31.22], [8.5, 10.46, 29.95], [2.24, 11.34, 30.04], [10.31, 9.48, 28.75], [10.04, 11.6, 26.85], [3.72, 12.28, 25.94], [3.22, 8.58, 43.05], [5.03, 7.66, 41.86], [4.04, 10.45, 40.2], [3.22, 8.6, 39.02], [5.85, 9.53, 38.99], [5.03, 7.67, 37.77], [4.04, 10.45, 36.22], [3.22, 8.6, 34.49], [5.85, 9.53, 34.49], [5.03, 7.67, 32.76], [4.04, 10.46, 31.22], [3.26, 8.59, 29.93], [5.89, 9.53, 29.95], [5.09, 7.62, 28.72], [4.65, 10.15, 26.84], [6.96, 10.14, 25.74], [10.11, 14.15, 43.05], [3.06, 13.24, 41.86], [10.94, 16.03, 40.2], [10.12, 14.17, 39.02], [3.88, 15.1, 38.99], [3.06, 13.24, 37.77], [10.94, 16.03, 36.22], [10.12, 14.17, 34.49], [3.88, 15.1, 34.49], [3.06, 13.24, 32.76], [10.94, 16.03, 31.22], [10.12, 14.17, 29.97], [3.87, 15.09, 30.01], [3.02, 13.17, 28.83], [3.41, 15.15, 26.65], [5.56, 14.24, 26.56], [4.86, 12.29, 43.05], [6.67, 11.38, 41.86], [5.68, 14.17, 40.2], [4.86, 12.31, 39.02], [7.49, 13.24, 38.99], [6.67, 11.38, 37.77], [5.68, 14.17, 36.22], [4.86, 12.31, 34.49], [7.49, 13.24, 34.49], [6.67, 11.38, 32.76], [5.68, 14.17, 31.22], [4.9, 12.29, 29.92], [7.5, 13.24, 29.95], [6.72, 11.33, 28.76], [7.86, 13.99, 26.33], [10.34, 14.03, 25.69]], "relaxed_positions_A": [[0.83, 4.13, 7.35], [4.18, 0.21, 7.58], [3.72, 2.29, 7.44], [6.44, 5.72, 7.58], [1.49, 2.15, 7.76], [4.46, 6.32, 7.79], [2.37, 6.75, 7.59], [8.2, 1.87, 7.95], [7.67, 4.03, 7.94], [2.19, 0.01, 7.98], [1.67, 5.17, 9.03], [5.08, 7.59, 9.31], [5.08, 0.77, 9.37], [3.91, 5.05, 9.34], [4.25, 2.89, 9.44], [7.21, 7.02, 9.36], [6.37, 3.28, 9.6], [2.0, 3.0, 9.64], [8.43, 5.22, 9.59], [7.23, 1.23, 9.7], [8.15, 8.26, 10.96], [4.23, 6.41, 11.08], [1.97, 6.21, 11.03], [8.43, 2.23, 11.23], [7.4, 4.19, 11.3], [7.38, 16.72, 11.31], [6.36, 6.13, 11.38], [3.94, 2.16, 11.53], [1.69, 1.96, 11.53], [6.63, 0.07, 11.64], [7.59, 7.18, 12.89], [6.36, 3.13, 12.96], [3.93, 5.41, 12.97], [8.42, 5.08, 13.05], [1.67, 5.5, 13.13], [7.59, 1.32, 13.13], [1.98, 3.36, 13.2], [9.7, 7.59, 13.28], [0.83, 0.77, 13.29], [4.24, 3.27, 13.37], [3.79, 8.36, 14.62], [7.19, 4.32, 14.7], [6.62, 6.5, 14.7], [3.66, 1.77, 14.85], [4.43, 6.27, 14.94], [1.48, 2.09, 14.94], [8.16, 2.41, 15.02], [2.25, 6.04, 15.17], [1.67, 8.22, 15.18], [5.08, 4.18, 15.26], [7.59, 0.91, 16.51], [2.12, 3.41, 16.58], [8.04, 4.95, 16.59], [0.97, 0.82, 16.67], [7.19, 7.04, 16.75], [4.24, 2.86, 16.75], [9.32, 7.46, 16.82], [4.94, 7.13, 16.9], [5.46, 1.05, 16.91], [1.28, 5.36, 16.99], [5.21, 4.09, 18.24], [1.28, 2.23, 18.32], [7.9, 2.05, 18.32], [2.51, 6.41, 18.47], [4.43, 0.0, 18.56], [7.39, 4.18, 18.56], [3.4, 1.95, 18.64], [6.88, 6.31, 18.79], [4.63, 6.13, 18.8], [9.57, 4.27, 18.88], [4.65, 3.01, 20.13], [9.31, 7.31, 20.23], [0.98, 1.22, 20.2], [5.47, 0.9, 20.28], [7.59, 1.34, 20.36], [1.69, 5.5, 20.38], [4.95, 7.53, 20.44], [6.77, 3.45, 20.53], [3.8, 4.96, 20.53], [7.17, 7.43, 20.61], [0.89, 4.19, 21.9], [4.23, 0.11, 21.91], [3.69, 2.28, 21.92], [6.61, 6.0, 22.17], [1.51, 2.11, 22.16], [4.42, 6.28, 22.23], [2.26, 6.59, 22.29], [8.21, 1.88, 22.39], [7.61, 4.09, 22.45], [5.07, 16.72, 22.55], [1.74, 5.02, 23.78], [5.09, 7.59, 23.94], [5.16, 0.73, 23.77], [3.92, 4.85, 23.68], [4.27, 2.8, 23.92], [7.18, 7.06, 24.0], [6.37, 3.19, 23.9], [2.07, 2.92, 24.06], [8.49, 5.41, 24.09], [7.2, 1.2, 24.09], [6.74, 12.49, 7.35], [10.09, 8.57, 7.58], [9.63, 10.65, 7.44], [3.48, 14.08, 7.58], [7.4, 10.51, 7.76], [10.37, 14.68, 7.79], [8.29, 15.11, 7.59], [5.25, 10.23, 7.95], [4.71, 12.39, 7.94], [8.1, 8.37, 7.98], [7.58, 13.53, 9.03], [10.99, 15.95, 9.31], [2.12, 9.13, 9.37], [9.82, 13.41, 9.34], [10.17, 11.25, 9.44], [4.25, 15.38, 9.36], [3.41, 11.64, 9.6], [7.91, 11.36, 9.64], [5.47, 13.58, 9.59], [4.27, 9.59, 9.7], [5.19, 16.62, 10.96], [10.14, 14.77, 11.08], [7.88, 14.57, 11.03], [5.48, 10.59, 11.23], [4.45, 12.55, 11.3], [10.34, 8.36, 11.31], [3.4, 14.49, 11.38], [9.85, 10.52, 11.53], [7.6, 10.32, 11.53], [3.67, 8.43, 11.64], [4.63, 15.54, 12.89], [3.4, 11.49, 12.96], [9.84, 13.77, 12.97], [5.46, 13.44, 13.05], [7.59, 13.86, 13.13], [4.63, 9.68, 13.13], [7.9, 11.72, 13.2], [6.74, 15.96, 13.28], [6.74, 9.13, 13.29], [10.15, 11.63, 13.37], [9.7, 16.72, 14.62], [4.24, 12.68, 14.7], [3.66, 14.86, 14.7], [9.57, 10.13, 14.85], [10.35, 14.63, 14.94], [7.39, 10.45, 14.94], [5.21, 10.77, 15.02], [8.16, 14.4, 15.17], [7.59, 16.58, 15.18], [10.99, 12.55, 15.26], [4.63, 9.27, 16.51], [8.04, 11.77, 16.58], [5.08, 13.31, 16.59], [6.88, 9.18, 16.67], [4.24, 15.4, 16.75], [10.15, 11.22, 16.75], [6.36, 15.82, 16.82], [10.85, 15.49, 16.9], [2.51, 9.41, 16.91], [7.19, 13.72, 16.99], [2.25, 12.45, 18.24], [7.19, 10.59, 18.32], [4.94, 10.41, 18.32], [8.42, 14.77, 18.47], [10.35, 8.36, 18.56], [4.43, 12.54, 18.56], [9.32, 10.31, 18.64], [3.93, 14.68, 18.79], [10.54, 14.49, 18.8], [6.62, 12.63, 18.88], [10.54, 11.35, 20.14], [6.34, 15.68, 20.19], [6.88, 9.54, 20.19], [2.5, 9.24, 20.3], [4.62, 9.67, 20.35], [7.58, 13.86, 20.34], [10.85, 15.92, 20.4], [3.79, 11.76, 20.5], [9.67, 13.3, 20.49], [4.21, 15.82, 20.57], [6.73, 12.49, 21.82], [10.13, 8.47, 21.95], [9.54, 10.61, 21.92], [3.61, 14.32, 22.06], [7.37, 10.42, 22.14], [10.26, 14.64, 22.16], [8.1, 14.92, 22.23], [5.19, 10.15, 22.41], [4.59, 12.4, 22.4], [8.01, 8.35, 22.59], [7.54, 13.35, 23.65], [10.96, 16.0, 23.68], [2.07, 9.08, 23.9], [9.72, 13.2, 23.6], [10.05, 11.16, 23.99], [4.11, 15.39, 23.82], [3.29, 11.49, 23.77], [7.85, 11.24, 24.06], [5.43, 13.72, 24.02], [4.11, 9.5, 24.14], [6.56, 16.08, 42.96], [8.37, 15.17, 41.77], [4.42, 1.24, 40.12], [6.56, 16.1, 38.93], [6.23, 0.31, 38.91], [8.37, 15.18, 37.68], [4.43, 1.24, 36.14], [6.56, 16.11, 34.4], [6.23, 0.31, 34.4], [8.37, 15.17, 32.67], [4.43, 1.24, 31.13], [6.54, 16.09, 29.89], [6.23, 0.34, 29.89], [8.34, 15.22, 28.75], [4.29, 1.52, 26.97], [7.63, 16.17, 25.51], [5.24, 3.08, 42.96], [7.06, 2.17, 41.77], [6.07, 4.96, 40.12], [5.25, 3.1, 38.93], [7.87, 4.03, 38.91], [7.05, 2.17, 37.68], [6.07, 4.95, 36.14], [5.25, 3.1, 34.4], [7.88, 4.03, 34.4], [7.06, 2.17, 32.67], [6.07, 4.96, 31.13], [5.21, 3.11, 30.01], [7.89, 4.03, 29.89], [6.96, 2.28, 28.67], [6.06, 5.03, 27.33], [7.7, 4.04, 25.78], [8.86, 1.22, 42.96], [1.8, 0.31, 41.77], [0.81, 3.1, 40.12], [8.86, 1.24, 38.93], [2.62, 2.17, 38.91], [1.8, 0.31, 37.68], [0.82, 3.1, 36.14], [8.86, 1.24, 34.4], [2.62, 2.17, 34.4], [1.8, 0.31, 32.67], [0.81, 3.1, 31.13], [8.83, 1.23, 29.87], [2.59, 2.18, 29.9], [1.75, 0.33, 28.69], [8.58, 1.77, 26.35], [2.09, 1.99, 26.05], [6.88, 6.79, 42.96], [8.7, 5.88, 41.77], [7.71, 8.67, 40.12], [6.89, 6.81, 38.93], [9.52, 7.74, 38.91], [8.7, 5.89, 37.68], [7.71, 8.67, 36.14], [6.89, 6.82, 34.4], [9.52, 7.74, 34.4], [8.7, 5.88, 32.67], [7.71, 8.67, 31.13], [6.9, 6.86, 29.95], [9.53, 7.73, 29.88], [8.69, 5.92, 28.61], [7.95, 8.24, 26.75], [10.16, 7.86, 25.56], [1.63, 4.94, 42.96], [3.45, 4.03, 41.77], [2.45, 6.82, 40.12], [1.63, 4.96, 38.93], [4.26, 5.89, 38.91], [3.44, 4.03, 37.68], [2.46, 6.81, 36.14], [1.63, 4.96, 34.4], [4.26, 5.89, 34.4], [3.44, 4.03, 32.67], [2.46, 6.82, 31.13], [1.63, 4.95, 29.89], [4.25, 5.92, 29.91], [3.47, 4.06, 28.66], [2.14, 5.77, 26.57], [4.57, 5.95, 25.62], [8.53, 10.51, 42.96], [10.34, 9.6, 41.77], [9.35, 12.39, 40.12], [8.53, 10.53, 38.93], [2.29, 11.46, 38.91], [10.34, 9.6, 37.68], [9.35, 12.39, 36.14], [8.53, 10.53, 34.4], [2.29, 11.46, 34.4], [10.34, 9.6, 32.67], [9.35, 12.39, 31.13], [8.55, 10.54, 29.86], [2.3, 11.42, 29.97], [10.36, 9.57, 28.64], [10.17, 11.69, 26.75], [3.79, 12.34, 25.8], [3.27, 8.65, 42.96], [5.09, 7.74, 41.77], [4.1, 10.53, 40.12], [3.28, 8.67, 38.93], [5.9, 9.6, 38.91], [5.08, 7.74, 37.68], [4.1, 10.53, 36.14], [3.28, 8.67, 34.4], [5.9, 9.6, 34.4], [5.09, 7.74, 32.67], [4.1, 10.53, 31.13], [3.31, 8.66, 29.83], [5.95, 9.61, 29.87], [5.18, 7.7, 28.62], [4.64, 10.15, 26.76], [6.84, 10.19, 25.6], [10.17, 14.23, 42.96], [3.12, 13.32, 41.77], [10.99, 16.1, 40.12], [10.17, 14.25, 38.93], [3.93, 15.18, 38.91], [3.11, 13.32, 37.68], [11.0, 16.1, 36.14], [10.17, 14.25, 34.4], [3.93, 15.18, 34.4], [3.11, 13.32, 32.67], [10.99, 16.11, 31.13], [10.16, 14.25, 29.88], [3.92, 15.16, 29.93], [3.07, 13.25, 28.73], [3.44, 15.27, 26.57], [5.58, 14.36, 26.45], [4.91, 12.37, 42.96], [6.73, 11.46, 41.77], [5.74, 14.25, 40.12], [4.92, 12.39, 38.93], [7.55, 13.32, 38.91], [6.72, 11.46, 37.68], [5.74, 14.24, 36.14], [4.92, 12.39, 34.4], [7.55, 13.32, 34.4], [6.73, 11.46, 32.67], [5.74, 14.25, 31.13], [4.95, 12.37, 29.83], [7.55, 13.32, 29.87], [6.77, 11.42, 28.64], [7.84, 13.83, 26.32], [10.34, 14.16, 25.58]], "largest_force_eV_per_A": 0.078}, "notes_on_the_results": {"known_limit": "Where our DFT code holds a lanthanide's 4f shell in the core, it uses pslibrary's PAW files with an added f projector. That projector was set by agreement with VASP, so a repeat in VASP isn't wholly independent. ", "warnings": ["AgLaOS's bare levels, and so the dipole, are those of its partly filled plane, and may be far from a real surface's. So may the line-up, where the crystals hardly bond.", "The joined cell has rearranged, moving an atom of Ag in AgLaOS by 2.9 Å, and another search could end elsewhere.", "Alone, the slab of AgLaOS has rearranged, moving an atom of Ag by 2.5 Å. Its bare levels are that slab's, and the work is measured against it."]}, "run_times": ["structure search with the learned potential PET-MAD and D3 (344 atoms): 1,353 s on 16 vCPUs (AMD EPYC).", "r²SCAN+rVV10 potentials and edges of a bulk crystal in our DFT code (40 atoms): 13 s on 16 vCPUs (AMD EPYC).", "HSE06 band edges of a bulk crystal in our DFT code (40 atoms): 102 s on 60 vCPUs (AMD EPYC).", "r²SCAN+rVV10 potentials and edges of a bulk crystal in our DFT code (8 atoms): 13 s on 16 vCPUs (Intel Xeon).", "HSE06 band edges of a bulk crystal in our DFT code (8 atoms): 17 s on 16 vCPUs (Intel Xeon).", "r²SCAN+rVV10 relaxation of a slab in our DFT code, 5 runs (344 atoms): 4,395 to 10,441 s each on 60 vCPUs (Intel Xeon).", "r²SCAN+rVV10 single point of a slab in our DFT code, 2 runs (344 atoms): 4,491 to 13,610 s each on 60 vCPUs (Intel Xeon).", "r²SCAN+rVV10 relaxation of a slab in our DFT code, 2 runs (200 atoms): 2,400 to 2,973 s each on 16 vCPUs (Intel Xeon).", "r²SCAN+rVV10 single point of a slab in our DFT code, 2 runs (200 atoms): 1,422 to 1,601 s each on 16 vCPUs (Intel Xeon).", "r²SCAN+rVV10 relaxation of a slab in our DFT code (144 atoms): 388 s on 16 vCPUs (Intel Xeon).", "r²SCAN+rVV10 single point of a slab in our DFT code (144 atoms): 294 s on 16 vCPUs (Intel Xeon)."]}